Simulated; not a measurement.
{"series": "The cleavage of hcp crystals on (0 0 0 1), with Nb on their sites, 1 in 4 cells", "what_changes": "the crystal", "about": "These values are gathered from the members' own records, and the series may have further members that aren't given here. A pair of members is compared in the methods that have both. The methods disagree on it if two put it in opposite orders, each by more than any stated margin, and it's otherwise too close to tell if one is within that margin. Signs are counted likewise. A percentage is null where the mean size is within the margin. Agreement between methods doesn't show that they're right.", "quantities": [{"quantity": "the change in the relaxed work of separation, in eV for each guest", "methods_and_checks": [{"for": ["Co"], "about": "The work of separation is the energy to part the crystal at a cut, per unit area, and so is the sum of the two new faces' energies. The rigid one moves the two sides apart with no atom relaxed, and the traction is its slope with the opening. The relaxed work's change for each guest is the guest's energy on the new face less that in the crystal, which is the segregation energy in Rice and Wang's theory of embrittlement. A negative one weakens the crystal. The number of guests is fixed, as in a fast fracture, and every cell is neutral. PBEsol relaxed a member in VASP 6.6.1 (a patched build), and any other functional is a single point on its structures, strained to its own lattice but for HSE06 and r²SCAN+rVV10. On the cases calculated so far, the main method missed its check against published measurements, most of them taken from abstracts or at second hand: against solutes' measured enthalpies of segregation to elements' surfaces, the sign was right in 63 of 69. The size was off by 85% (0.33 eV) at the median of 30, and typically 1.7 times the measured one, and the order was right in 87% of the pairs whose measurements differ by over 30%."}, {"for": ["Ru"], "about": "The work of separation is the energy to part the crystal at a cut, per unit area, and so is the sum of the two new faces' energies. The rigid one moves the two sides apart with no atom relaxed, and the traction is its slope with the opening. The relaxed work's change for each guest is the guest's energy on the new face less that in the crystal, which is the segregation energy in Rice and Wang's theory of embrittlement. A negative one weakens the crystal. The number of guests is fixed, as in a fast fracture, and every cell is neutral. r²SCAN relaxed a member in VASP 6.6.1 (a patched build), and any other functional is a single point on its structures, strained to its own lattice but for HSE06 and r²SCAN+rVV10. On the cases calculated so far, the main method missed its check against published measurements, most of them taken from abstracts or at second hand: against solutes' measured enthalpies of segregation to elements' surfaces, the sign was right in 63 of 69. The size was off by 85% (0.33 eV) at the median of 30, and typically 1.7 times the measured one, and the order was right in 87% of the pairs whose measurements differ by over 30%."}], "members": [{"member": "Co", "PBEsol": -0.2, "r2SCAN": -0.2, "RPBE": -0.08, "r2SCAN+rVV10": -0.21}, {"member": "Ru", "r2SCAN": -0.2, "PBEsol": -0.26, "RPBE": -0.13, "r2SCAN+rVV10": -0.22}], "agreement": {"margin": 0.03, "all methods": {"on_each_member's_sign": {"agree": 2, "disagree": 0}, "on_each_pair's_order": {"agree": 0, "disagree": 0, "too_close_to_tell": 1}}, "r2SCAN against PBEsol": {"on_each_member's_sign": {"agree": 2, "disagree": 0}, "on_each_pair's_order": {"agree": 0, "disagree": 0, "too_close_to_tell": 1}, "mean_difference": 0.03, "mean_absolute_difference_as_percent_of_the_mean_size": 13.0, "mean_absolute_difference_in_changes_between_members_as_percent_of_their_mean_size": 100.0}, "RPBE against PBEsol": {"on_each_member's_sign": {"agree": 2, "disagree": 0}, "on_each_pair's_order": {"agree": 1, "disagree": 0}, "mean_difference": 0.125, "mean_absolute_difference_as_percent_of_the_mean_size": 54.3, "mean_absolute_difference_in_changes_between_members_as_percent_of_their_mean_size": 16.7}, "r2SCAN+rVV10 against PBEsol": {"on_each_member's_sign": {"agree": 2, "disagree": 0}, "on_each_pair's_order": {"agree": 0, "disagree": 0, "too_close_to_tell": 1}, "mean_difference": 0.015, "mean_absolute_difference_as_percent_of_the_mean_size": 10.9, "mean_absolute_difference_in_changes_between_members_as_percent_of_their_mean_size": 83.3}}}, {"quantity": "the change in the peak of the rigid traction, in per cent", "methods_and_checks": [{"for": ["Co"], "about": "The work of separation is the energy to part the crystal at a cut, per unit area, and so is the sum of the two new faces' energies. The rigid one moves the two sides apart with no atom relaxed, and the traction is its slope with the opening. The relaxed work's change for each guest is the guest's energy on the new face less that in the crystal, which is the segregation energy in Rice and Wang's theory of embrittlement. A negative one weakens the crystal. The number of guests is fixed, as in a fast fracture, and every cell is neutral. PBEsol relaxed a member in VASP 6.6.1 (a patched build), and any other functional is a single point on its structures, strained to its own lattice but for HSE06 and r²SCAN+rVV10. On the cases calculated so far, the main method missed its check against published measurements, most of them taken from abstracts or at second hand: against solutes' measured enthalpies of segregation to elements' surfaces, the sign was right in 63 of 69. The size was off by 85% (0.33 eV) at the median of 30, and typically 1.7 times the measured one, and the order was right in 87% of the pairs whose measurements differ by over 30%."}, {"for": ["Ru"], "about": "The work of separation is the energy to part the crystal at a cut, per unit area, and so is the sum of the two new faces' energies. The rigid one moves the two sides apart with no atom relaxed, and the traction is its slope with the opening. The relaxed work's change for each guest is the guest's energy on the new face less that in the crystal, which is the segregation energy in Rice and Wang's theory of embrittlement. A negative one weakens the crystal. The number of guests is fixed, as in a fast fracture, and every cell is neutral. r²SCAN relaxed a member in VASP 6.6.1 (a patched build), and any other functional is a single point on its structures, strained to its own lattice but for HSE06 and r²SCAN+rVV10. On the cases calculated so far, the main method missed its check against published measurements, most of them taken from abstracts or at second hand: against solutes' measured enthalpies of segregation to elements' surfaces, the sign was right in 63 of 69. The size was off by 85% (0.33 eV) at the median of 30, and typically 1.7 times the measured one, and the order was right in 87% of the pairs whose measurements differ by over 30%."}], "members": [{"member": "Co", "PBEsol": -3.8, "r2SCAN": -7.1, "RPBE": -3.2, "r2SCAN+rVV10": -6.8}, {"member": "Ru", "r2SCAN": -3.7, "PBEsol": -3.7, "RPBE": -3.4, "r2SCAN+rVV10": -3.7}], "agreement": {"margin": 1.0, "all methods": {"on_each_member's_sign": {"agree": 2, "disagree": 0}, "on_each_pair's_order": {"agree": 0, "disagree": 0, "too_close_to_tell": 1}}, "r2SCAN against PBEsol": {"on_each_member's_sign": {"agree": 2, "disagree": 0}, "on_each_pair's_order": {"agree": 0, "disagree": 0, "too_close_to_tell": 1}, "mean_difference": -1.65, "mean_absolute_difference_as_percent_of_the_mean_size": 44.0, "mean_absolute_difference_in_changes_between_members_as_percent_of_their_mean_size": null}, "RPBE against PBEsol": {"on_each_member's_sign": {"agree": 2, "disagree": 0}, "on_each_pair's_order": {"agree": 0, "disagree": 0, "too_close_to_tell": 1}, "mean_difference": 0.45, "mean_absolute_difference_as_percent_of_the_mean_size": 12.0, "mean_absolute_difference_in_changes_between_members_as_percent_of_their_mean_size": null}, "r2SCAN+rVV10 against PBEsol": {"on_each_member's_sign": {"agree": 2, "disagree": 0}, "on_each_pair's_order": {"agree": 0, "disagree": 0, "too_close_to_tell": 1}, "mean_difference": -1.5, "mean_absolute_difference_as_percent_of_the_mean_size": 40.0, "mean_absolute_difference_in_changes_between_members_as_percent_of_their_mean_size": null}}}]}